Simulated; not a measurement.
{"material": "Amm2 BaTiO₃(100) on I-43m Ca₄Al₆O₁₃(100)", "family": "junctions of semiconductors and insulators", "design": {"substrate": "Ca4Al6O13", "film": "BaTiO3 Amm2", "fit": 1}, "method": "One abrupt interface between two stoichiometric slabs in vacuum, at 0 K, with the film strained to the substrate. The bulk runs that line the slabs up are on that build too, but HSE06's edges are from an earlier one, and keep the places that they have there against the middle of r²SCAN+rVV10's gap. Indices are on the axes of each space group's standard setting. Each crystal was relaxed beforehand in r²SCAN+rVV10 in VASP. The learned potential PET-MAD ranked its faces and endings, and with D3 chose the arrangement, and but for magnetic metals and some other magnets set the film's thinning and inner displacements and each slab's far face, which DFT at first holds as they are. On earlier builds of our DFT code (PAW, 480 eV, dipole correction), r²SCAN+rVV10 first relaxed up to 6 Å on each side of the interface, and the same atoms of each slab alone, for up to three pairs of endings. The reported pair is the one that then had the highest work of separation less the cost of its two cuts, which is the potential's less what the bare slabs gain in DFT. Our DFT code's own optimiser moved every atom of the film, in the joined cell and alone, and the substrate's outer layers in the joined cell. The bare substrate stayed as it was. Band edges are those of the unstrained bulk crystals in HSE06, plus any spin–orbit shift, lined up by the atoms' potentials in each slab's middle, and followed to the interface along any field there. The spin–orbit shifts of BaTiO₃ are from r²SCAN in VASP.", "check_against_measurements": {"summary": "The valence offsets were compared with published measurements on 103 pairs, whatever face was measured, and the conduction offsets on 40, many of them derived from measured gaps. They were 0.91 and 0.93 eV off (root mean square). Half of the valence offsets were within 0.38 eV, but 19 missed by over 1 eV, and the worst by 3.9 eV. Sorted afterwards, those with a face that is said to be made neutral by a partly filled plane, or with a warning of a field, did no better than predicting no change, and those with a gap of over 6 eV were about 1.2 eV off. The work and the dipole are unchecked. About a fifth of the library was added after this comparison: most of its magnets, ordered alloys and semimetals, every crystal of over 24 atoms, and those with Pr, Nd or a noble gas.", "properties": {"valence offset": {"bar": "missed, with a mean error in a change of 0.92 eV, against a bar of 0.35 and 1.76 for predicting no change", "least_change_taken_as_resolved": "0.95 eV"}, "conduction offset": {"bar": "missed, with a mean error in a change of 0.70 eV, against a bar of 0.35 and 1.42 for predicting no change", "least_change_taken_as_resolved": "0.95 eV"}}}, "warnings": ["Nothing tests how far the two crystals would react in time, or whether this interface could be grown. Other faces, endings or oxygen contents can give very different values."], "caution": "Some of these results are doubtful; see the notes after them.", "substrate": {"formula": "Ca4Al6O13", "space_group": "I-43m", "lattice_lengths_A": [8.784, 8.784, 8.784], "face": "(100)", "cells_in_the_ending": 1, "outer_planes_before_relaxing": "CaO, Al at 1.0 Å, CaO₃ at 1.9 Å, O₂ at 2.4 Å (the cut goes through a plane of Ca₂O₄, and leaves it partly filled, with CaO)", "on_the_relaxed_bare_face": "each element's outermost atom lies at a depth of 0.0 Å for O, 0.1 Å for Ca and 0.6 Å for Al", "hse06_gap_eV": 5.6, "r2scan_rvv10_gap_without_spin_orbit_coupling_eV": 4.43, "spin_orbit_coupling_included": false, "bare_ionisation_energy_eV": 6.23, "bare_electron_affinity_eV": 0.64}, "film": {"formula": "BaTiO3", "space_group": "Amm2", "lattice_lengths_A": [3.972, 5.668, 5.683], "face": "(100)", "cells_in_the_ending": 1, "outer_planes_before_relaxing": "TiO₂, BaO at 2.0 Å", "on_the_relaxed_bare_face": "each element's outermost atom lies at a depth of 0.0 Å for O, 0.1 Å for Ti and 1.9 Å for Ba", "note": "The lattice lengths are the unstrained crystal's, and the bare levels the strained film's.", "hse06_gap_eV": 3.52, "r2scan_rvv10_gap_without_spin_orbit_coupling_eV": 2.44, "spin_orbit_coupling_included": true, "bare_ionisation_energy_eV": 7.51, "bare_electron_affinity_eV": 3.99}, "fit": "5 cells of BaTiO₃(100) on 1 of Ca₄Al₆O₁₃(100), with [031] along [001], in 77.2 Å² and 240 atoms; the film is strained by −2.0% and −2.2% in the plane, and started at +3.5% along its normal", "values": {"valence_offset_eV": 0.28, "conduction_offset_eV": -1.8, "work_of_separation_J_per_m2": 1.66, "shortest_distance_across_A": 1.8, "interface_dipole_eV": 1.55, "alignment": "straddling (type I), with the lower conduction edge in BaTiO₃ and the higher valence edge in BaTiO₃"}, "standard_errors": {}, "definitions": {"valence_offset_eV": "The film's valence edge less the substrate's.", "conduction_offset_eV": "The film's conduction edge less the substrate's.", "work_of_separation_J_per_m2": "The energy to part the interface into two relaxed slabs, with the film still strained.", "shortest_distance_across_A": "The shortest distance between an atom of the substrate and one of the film.", "interface_dipole_eV": "How far joining raises the film's levels against the substrate's, from where a common vacuum level puts them."}, "search": ["the learned potential PET-MAD, with D3's dispersion, relaxed 128 placings of 2 pairs of endings, and has a work of separation of 1.69 J/m² for this one", "Ca₄Al₆O₁₃ ends, before relaxing and in one cell of its face, in CaO, Al at 1.0 Å, CaO₃ at 1.9 Å, O₂ at 2.4 Å (the cut goes through a plane of Ca₂O₄, and leaves it partly filled, with CaO)", "BaTiO₃ ends, before relaxing and in one cell of its face, in TiO₂, BaO at 2.0 Å"], "other_endings": ["ranked 0.31 J/m² behind, while the films were nearly rigid, was the pair with BaTiO₃ ending in BaO, TiO₂ at 2.0 Å", "only the first pair of endings had its film freed, so the others' values aren't given"], "bonding": "shortest distance across 1.80 Å (Ti–O, the film's atom first); contacts within 1.17 times their covalent radii and 0.7 Å of both atoms' shortest: Ti–O 3.9 per nm² at 1.80–2.33 Å, O–Al 1.3 per nm² at 1.84 Å, O–Ca 6.5 per nm² at 2.28–2.52 Å", "structure": {"cell_A": [[8.784, 0.0, 0.0], [0.0, 8.784, 0.0], [0.0, 0.0, 56.0]], "symbols": "O Ca Al Ca O O O O O Al Al Al Al O O O O O O O Ca Ca Al Al Ca Ca O O O O O O Al Al Al Al O O O O O O O Ca Ca Al Al Ca Ca O O O O O O Al Al Al Al O O O O O O O Ca Ca Al Al Ca Ca O O O O O O Al Al Al Al O O O O O O O Ca Ca Al Al Ca Ca O O O O O O Al Al Al Al O O O O O O Ca Al Ca O Ba O Ti O O Ba O Ti O O Ba O Ti O O Ba O Ti O O Ba O Ti O O Ba O Ti O O Ba O Ti O O Ba O Ti O O Ba O Ti O O Ba O Ti O O Ba O Ti O O Ba O Ti O O Ba O Ti O O Ba O Ti O O Ba O Ti O O Ba O Ti O O Ba O Ti O O Ba O Ti O O Ba O Ti O O Ba O Ti O O Ba O Ti O O Ba O Ti O O Ba O Ti O O Ba O Ti O O Ba O Ti O O", "substrate_atoms": 115, "positions_from_the_learned_potential_A": [[0.8, 2.04, 6.99], [3.03, 1.89, 7.07], [0.29, 3.56, 7.56], [7.35, 1.17, 8.19], [4.99, 1.2, 8.09], [7.48, 3.46, 8.15], [1.29, 4.85, 8.0], [3.2, 3.09, 8.82], [5.71, 5.69, 8.65], [6.62, 4.37, 9.37], [4.61, 6.43, 9.67], [2.23, 4.42, 9.4], [4.48, 2.11, 9.51], [8.44, 0.33, 9.84], [3.15, 5.72, 10.17], [5.65, 3.17, 10.25], [3.62, 1.18, 10.73], [5.22, 7.58, 10.75], [1.28, 3.7, 10.69], [7.58, 5.14, 10.63], [7.53, 7.42, 10.86], [1.32, 1.42, 10.84], [0.0, 4.4, 11.65], [4.39, 8.78, 11.74], [2.99, 5.71, 12.52], [5.78, 3.04, 12.51], [0.77, 5.64, 12.63], [8.02, 3.18, 12.65], [3.18, 7.94, 12.7], [5.58, 0.81, 12.72], [7.55, 7.55, 13.1], [1.23, 1.23, 13.1], [2.2, 8.78, 13.89], [0.0, 2.2, 13.89], [6.59, 0.0, 13.89], [0.0, 6.59, 13.89], [4.39, 4.39, 13.89], [7.55, 1.23, 14.68], [1.23, 7.55, 14.68], [8.0, 5.62, 15.12], [0.79, 3.16, 15.12], [5.62, 8.0, 15.12], [3.16, 0.79, 15.12], [3.04, 3.04, 15.24], [5.74, 5.74, 15.24], [4.39, 0.0, 16.08], [0.0, 4.39, 16.08], [7.43, 1.35, 16.93], [1.35, 7.43, 16.93], [5.18, 1.23, 17.05], [3.6, 7.55, 17.05], [7.55, 3.6, 17.05], [1.23, 5.18, 17.05], [3.16, 3.16, 17.49], [5.62, 5.62, 17.49], [6.59, 4.39, 18.28], [4.39, 6.59, 18.28], [2.2, 4.39, 18.28], [4.39, 2.2, 18.28], [0.0, 0.0, 18.28], [3.16, 5.62, 19.07], [5.62, 3.16, 19.07], [3.6, 1.23, 19.51], [5.18, 7.55, 19.51], [1.23, 3.6, 19.51], [7.55, 5.18, 19.51], [7.43, 7.43, 19.63], [1.35, 1.35, 19.63], [0.0, 4.39, 20.48], [4.39, 0.0, 20.48], [3.04, 5.74, 21.32], [5.74, 3.04, 21.32], [0.79, 5.62, 21.44], [8.0, 3.16, 21.44], [3.16, 8.0, 21.44], [5.62, 0.79, 21.44], [7.55, 7.55, 21.89], [1.23, 1.23, 21.89], [2.2, 8.78, 22.67], [0.0, 2.2, 22.67], [6.59, 0.0, 22.67], [0.0, 6.59, 22.67], [4.39, 4.39, 22.67], [7.55, 1.23, 23.46], [1.23, 7.55, 23.46], [8.09, 5.66, 23.98], [0.85, 3.22, 23.82], [5.57, 7.94, 23.83], [3.19, 0.82, 23.87], [3.03, 3.03, 24.1], [5.87, 5.74, 23.75], [4.33, 8.69, 24.8], [0.1, 4.39, 24.88], [7.39, 1.36, 25.81], [1.13, 7.45, 25.71], [5.09, 0.98, 25.93], [3.46, 7.51, 25.79], [7.66, 3.59, 25.81], [1.34, 5.13, 25.89], [2.81, 2.84, 26.53], [5.62, 5.58, 25.97], [6.56, 4.39, 26.9], [4.25, 6.28, 26.65], [2.18, 4.35, 27.19], [4.25, 1.96, 27.06], [0.26, 0.32, 26.84], [3.47, 5.37, 27.83], [5.42, 3.18, 27.46], [3.63, 1.21, 28.59], [1.33, 4.03, 28.71], [7.41, 5.26, 28.16], [1.07, 1.44, 28.46], [8.39, 4.24, 29.11], [4.47, 3.68, 29.36], [7.67, 2.59, 28.88], [2.76, 7.02, 48.96], [1.89, 4.38, 49.01], [1.88, 4.39, 47.04], [1.01, 6.14, 47.06], [3.65, 5.26, 47.06], [2.76, 7.03, 44.99], [1.89, 4.38, 45.04], [1.84, 4.44, 42.88], [1.04, 6.12, 43.03], [3.66, 5.23, 43.03], [2.75, 7.04, 40.89], [1.88, 4.38, 41.04], [1.84, 4.44, 38.76], [1.04, 6.12, 38.92], [3.66, 5.23, 38.92], [2.75, 7.04, 36.78], [1.88, 4.38, 36.92], [1.86, 4.4, 34.75], [1.0, 6.15, 34.82], [3.64, 5.28, 34.81], [2.78, 7.06, 32.72], [1.86, 4.42, 32.79], [1.92, 4.41, 30.79], [0.95, 6.2, 30.71], [3.57, 5.29, 30.77], [4.52, 3.51, 48.96], [3.65, 0.87, 49.01], [3.64, 0.87, 47.04], [2.77, 2.62, 47.06], [5.4, 1.75, 47.06], [4.52, 3.51, 44.99], [3.65, 0.86, 45.04], [3.59, 0.93, 42.88], [2.8, 2.61, 43.03], [5.42, 1.72, 43.03], [4.5, 3.53, 40.89], [3.64, 0.87, 41.04], [3.59, 0.93, 38.76], [2.8, 2.61, 38.92], [5.42, 1.72, 38.92], [4.5, 3.53, 36.78], [3.64, 0.87, 36.92], [3.62, 0.89, 34.72], [2.75, 2.65, 34.82], [5.39, 1.76, 34.84], [4.52, 3.48, 32.77], [3.62, 0.86, 32.89], [3.64, 0.74, 30.35], [2.72, 2.73, 30.73], [5.37, 1.83, 30.69], [6.28, 8.78, 48.96], [5.4, 6.14, 49.01], [5.39, 6.14, 47.04], [4.53, 7.9, 47.06], [7.16, 7.02, 47.06], [6.27, 0.0, 44.99], [5.4, 6.13, 45.04], [5.35, 6.2, 42.88], [4.55, 7.88, 43.03], [7.18, 6.99, 43.03], [6.26, 0.02, 40.89], [5.4, 6.14, 41.04], [5.35, 6.2, 38.76], [4.55, 7.88, 38.92], [7.18, 6.99, 38.92], [6.26, 0.02, 36.78], [5.4, 6.14, 36.92], [5.38, 6.16, 34.84], [4.52, 7.89, 34.83], [7.15, 7.04, 34.82], [6.23, 0.04, 32.76], [5.38, 6.18, 32.78], [5.5, 6.2, 30.93], [4.5, 7.93, 30.65], [7.14, 7.07, 30.83], [8.03, 5.27, 48.96], [7.16, 2.62, 49.01], [7.15, 2.63, 47.04], [6.28, 4.38, 47.06], [0.13, 3.5, 47.06], [8.03, 5.27, 44.99], [7.16, 2.62, 45.04], [7.11, 2.68, 42.88], [6.31, 4.36, 43.03], [0.15, 3.47, 43.03], [8.02, 5.29, 40.89], [7.15, 2.63, 41.04], [7.11, 2.68, 38.76], [6.31, 4.36, 38.92], [0.15, 3.47, 38.92], [8.02, 5.29, 36.78], [7.15, 2.63, 36.92], [7.14, 2.63, 34.72], [6.26, 4.41, 34.82], [0.13, 3.52, 34.82], [8.01, 5.23, 32.8], [7.13, 2.62, 32.86], [7.17, 2.38, 30.61], [6.14, 4.5, 30.68], [8.75, 3.73, 30.84], [1.01, 1.75, 48.96], [0.13, 7.89, 49.01], [0.12, 7.9, 47.04], [8.04, 0.87, 47.06], [1.89, 8.77, 47.06], [1.0, 1.76, 44.99], [0.13, 7.89, 45.04], [0.08, 7.95, 42.88], [8.07, 0.85, 43.03], [1.91, 8.74, 43.03], [0.99, 1.77, 40.89], [0.13, 7.9, 41.04], [0.08, 7.95, 38.76], [8.07, 0.85, 38.92], [1.91, 8.74, 38.92], [0.99, 1.77, 36.78], [0.13, 7.9, 36.92], [0.12, 7.92, 34.82], [8.04, 0.86, 34.81], [1.86, 8.78, 34.83], [1.04, 1.77, 32.7], [0.18, 7.89, 32.78], [0.14, 7.8, 30.92], [8.06, 0.83, 30.84], [1.83, 0.08, 30.51]], "relaxed_positions_A": [[0.8, 2.04, 6.99], [3.03, 1.89, 7.07], [0.29, 3.56, 7.56], [7.35, 1.17, 8.19], [4.99, 1.2, 8.09], [7.48, 3.46, 8.15], [1.29, 4.85, 8.0], [3.2, 3.09, 8.82], [5.71, 5.69, 8.65], [6.62, 4.37, 9.37], [4.61, 6.43, 9.67], [2.23, 4.42, 9.4], [4.48, 2.11, 9.51], [8.44, 0.33, 9.84], [3.15, 5.72, 10.17], [5.65, 3.17, 10.25], [3.62, 1.18, 10.73], [5.22, 7.58, 10.75], [1.28, 3.7, 10.69], [7.58, 5.14, 10.63], [7.53, 7.42, 10.86], [1.32, 1.42, 10.84], [0.0, 4.4, 11.65], [4.39, 8.78, 11.74], [2.99, 5.71, 12.52], [5.78, 3.04, 12.51], [0.77, 5.64, 12.63], [8.02, 3.18, 12.65], [3.18, 7.94, 12.7], [5.58, 0.81, 12.72], [7.55, 7.55, 13.1], [1.23, 1.23, 13.1], [2.2, 8.78, 13.89], [0.0, 2.2, 13.89], [6.59, 0.0, 13.89], [0.0, 6.59, 13.89], [4.39, 4.39, 13.89], [7.55, 1.23, 14.68], [1.23, 7.55, 14.68], [8.0, 5.62, 15.12], [0.79, 3.16, 15.12], [5.62, 8.0, 15.12], [3.16, 0.79, 15.12], [3.04, 3.04, 15.24], [5.74, 5.74, 15.24], [4.39, 0.0, 16.08], [0.0, 4.39, 16.08], [7.43, 1.35, 16.93], [1.35, 7.43, 16.93], [5.18, 1.23, 17.05], [3.6, 7.55, 17.05], [7.55, 3.6, 17.05], [1.23, 5.18, 17.05], [3.16, 3.16, 17.49], [5.62, 5.62, 17.49], [6.59, 4.39, 18.28], [4.39, 6.59, 18.28], [2.2, 4.39, 18.28], [4.39, 2.2, 18.28], [0.0, 0.0, 18.28], [3.16, 5.62, 19.07], [5.62, 3.16, 19.07], [3.6, 1.23, 19.51], [5.18, 7.55, 19.51], [1.23, 3.6, 19.51], [7.55, 5.18, 19.51], [7.43, 7.43, 19.63], [1.35, 1.35, 19.63], [0.0, 4.39, 20.48], [4.39, 0.0, 20.48], [3.04, 5.74, 21.32], [5.74, 3.04, 21.32], [0.79, 5.62, 21.44], [8.0, 3.16, 21.44], [3.16, 8.0, 21.44], [5.62, 0.79, 21.44], [7.55, 7.55, 21.89], [1.23, 1.23, 21.89], [2.2, 8.78, 22.67], [0.0, 2.2, 22.67], [6.59, 0.0, 22.67], [0.0, 6.59, 22.67], [4.39, 4.39, 22.67], [7.55, 1.23, 23.46], [1.23, 7.55, 23.46], [8.08, 5.66, 23.96], [0.85, 3.22, 23.82], [5.57, 7.94, 23.83], [3.19, 0.81, 23.86], [3.03, 3.04, 24.11], [5.86, 5.73, 23.78], [4.33, 8.69, 24.81], [0.08, 4.38, 24.87], [7.39, 1.36, 25.84], [1.14, 7.47, 25.73], [5.09, 0.98, 25.93], [3.46, 7.49, 25.78], [7.63, 3.59, 25.79], [1.32, 5.13, 25.89], [2.85, 2.86, 26.47], [5.62, 5.59, 25.99], [6.57, 4.39, 26.92], [4.22, 6.26, 26.65], [2.16, 4.33, 27.18], [4.25, 1.97, 27.06], [0.28, 0.34, 26.85], [3.44, 5.35, 27.83], [5.42, 3.18, 27.47], [3.62, 1.22, 28.58], [1.31, 3.94, 28.67], [7.44, 5.25, 28.15], [1.03, 1.43, 28.55], [8.4, 4.23, 29.12], [4.44, 3.65, 29.38], [7.65, 2.59, 28.88], [2.77, 7.04, 49.03], [1.89, 4.38, 49.06], [1.89, 4.37, 47.19], [1.0, 6.12, 47.1], [3.64, 5.25, 47.1], [2.76, 7.01, 45.03], [1.89, 4.38, 44.99], [1.87, 4.37, 43.1], [1.01, 6.11, 42.99], [3.65, 5.24, 42.99], [2.76, 7.0, 40.98], [1.89, 4.37, 40.91], [1.87, 4.37, 39.03], [1.01, 6.11, 38.91], [3.65, 5.24, 38.91], [2.76, 7.0, 36.9], [1.88, 4.37, 36.82], [1.87, 4.37, 34.94], [1.0, 6.12, 34.84], [3.64, 5.25, 34.82], [2.78, 7.01, 32.76], [1.86, 4.39, 32.75], [1.92, 4.39, 30.88], [0.95, 6.15, 30.69], [3.57, 5.27, 30.77], [4.54, 3.43, 49.02], [3.62, 0.84, 49.06], [3.63, 0.85, 47.06], [2.75, 2.62, 47.11], [5.39, 1.73, 47.12], [4.52, 3.47, 45.02], [3.63, 0.85, 45.14], [3.63, 0.86, 42.92], [2.76, 2.61, 43.02], [5.4, 1.72, 43.06], [4.51, 3.49, 40.96], [3.64, 0.85, 41.07], [3.63, 0.86, 38.82], [2.76, 2.6, 38.94], [5.4, 1.72, 38.98], [4.51, 3.49, 36.87], [3.64, 0.85, 36.99], [3.63, 0.84, 34.71], [2.76, 2.61, 34.85], [5.4, 1.73, 34.89], [4.51, 3.47, 32.81], [3.63, 0.84, 32.9], [3.64, 0.73, 30.35], [2.73, 2.69, 30.75], [5.35, 1.8, 30.7], [6.25, 8.81, 49.02], [5.39, 6.12, 49.06], [5.39, 6.12, 47.18], [4.52, 7.86, 47.11], [7.15, 6.99, 47.1], [6.26, -0.01, 45.02], [5.39, 6.12, 44.99], [5.38, 6.13, 43.1], [4.52, 7.87, 43.03], [7.16, 6.99, 42.99], [6.27, -0.02, 40.96], [5.4, 6.12, 40.91], [5.38, 6.13, 39.04], [4.52, 7.87, 38.95], [7.16, 6.99, 38.91], [6.27, -0.03, 36.88], [5.4, 6.12, 36.83], [5.39, 6.13, 34.97], [4.52, 7.87, 34.87], [7.15, 7.01, 34.82], [6.25, -0.01, 32.77], [5.38, 6.15, 32.75], [5.48, 6.18, 30.94], [4.49, 7.91, 30.66], [7.14, 7.04, 30.84], [8.01, 5.2, 49.03], [7.16, 2.61, 49.06], [7.15, 2.61, 47.06], [6.27, 4.37, 47.11], [0.15, 3.49, 47.11], [8.02, 5.23, 45.03], [7.16, 2.61, 45.14], [7.14, 2.61, 42.92], [6.28, 4.36, 43.03], [0.14, 3.48, 43.03], [8.03, 5.24, 40.98], [7.16, 2.6, 41.07], [7.14, 2.61, 38.81], [6.28, 4.35, 38.95], [0.13, 3.48, 38.94], [8.03, 5.24, 36.9], [7.15, 2.6, 36.98], [7.15, 2.59, 34.71], [6.27, 4.36, 34.85], [0.12, 3.48, 34.85], [8.02, 5.22, 32.84], [7.13, 2.58, 32.88], [7.15, 2.37, 30.6], [6.13, 4.46, 30.68], [8.74, 3.7, 30.85], [1.0, 1.73, 49.02], [0.11, 7.86, 49.06], [0.11, 7.87, 47.18], [8.03, 0.83, 47.11], [1.86, 8.74, 47.11], [1.0, 1.73, 45.02], [0.12, 7.86, 44.99], [0.11, 7.88, 43.1], [8.04, 0.84, 43.03], [1.88, 8.75, 43.03], [1.0, 1.73, 40.96], [0.12, 7.87, 40.91], [0.11, 7.89, 39.04], [8.04, 0.84, 38.95], [1.88, 8.75, 38.95], [1.0, 1.74, 36.87], [0.12, 7.88, 36.83], [0.13, 7.88, 34.96], [8.03, 0.85, 34.84], [1.88, 8.76, 34.87], [1.04, 1.74, 32.72], [0.2, 7.87, 32.74], [0.14, 7.77, 30.92], [8.06, 0.81, 30.82], [1.83, 0.06, 30.51]], "largest_force_eV_per_A": 0.015}, "notes_on_the_results": {"warnings": ["Ca₄Al₆O₁₃'s bare levels, and so the dipole, are those of its partly filled plane, and may be far from a real surface's. So may the line-up, where the crystals hardly bond.", "The slab of BaTiO₃ carries a field, by which its levels are put 0.14 eV higher at the interface than in its middle. The values are less sure for that.", "Alone, the slab of BaTiO₃ has states deep in its gap, as a face that isn't fully reconstructed does. Its bare levels, the dipole and the work may therefore be far from a real surface's, and so may the line-up where the crystals hardly bond.", "The joined cell has rearranged, moving an atom of Ca in Ca₄Al₆O₁₃ by 1.6 Å, and another search could end elsewhere.", "Alone, the slab of Ca₄Al₆O₁₃ has rearranged, moving an atom of Ca by 1.4 Å. Its bare levels are that slab's, and the work is measured against it.", "The film is thin, and has vacuum above it, so one under an electrode could keep more polarisation. Where the cell is wide enough, it may have lost its field by splitting into columns that are polarised in opposite directions, in a pattern that depends on the cell and can differ between the joined cell and the film alone. The comparison with measurements had nearly rigid films, and doesn't test a freed one.", "The pairs of endings were ranked with nearly rigid films, and another could come first if its film were freed too. The standard errors don't allow for that, or for a tie."]}, "run_times": ["structure search with the learned potential PET-MAD and D3 (240 atoms): 1,614 s on 16 vCPUs (AMD EPYC).", "r²SCAN+rVV10 potentials and edges of a bulk crystal in our DFT code, 2 runs (5 to 23 atoms): 17 to 21 s each on 16 vCPUs (Intel Xeon).", "HSE06 band edges of a bulk crystal in our DFT code, 2 runs (5 to 23 atoms): 19 to 90 s each on 16 vCPUs (AMD EPYC, Intel Xeon).", "r²SCAN+rVV10 relaxation of a slab in our DFT code, 4 runs (115 to 240 atoms): 159 to 919 s each on 16 vCPUs (Intel Xeon).", "r²SCAN+rVV10 single point of a slab in our DFT code, 2 runs (240 atoms): 379 to 481 s each on 60 vCPUs (Intel Xeon).", "r²SCAN+rVV10 single point of a slab in our DFT code, 2 runs (115 to 125 atoms): 101 to 128 s each on 16 vCPUs (Intel Xeon).", "r²SCAN+rVV10 relaxation of a slab in our DFT code (125 atoms): 1,450 s on 16 vCPUs (Intel Xeon).", "r²SCAN+rVV10 single point of a slab in our DFT code (125 atoms): 722 s on 16 vCPUs (Intel Xeon).", "r²SCAN+rVV10 single point of a slab in our DFT code, 2 runs (240 atoms): 517 to 580 s each on 32 vCPUs (Intel Xeon).", "r²SCAN+rVV10 single point of a slab in our DFT code, 3 runs (115 to 125 atoms): 55 to 479 s each on 16 vCPUs (AMD EPYC, Intel Xeon).", "potentials and band edges of a bulk crystal in our DFT code, in r²SCAN+rVV10, 2 runs (5 to 23 atoms): 5 to 12 s each on 16 vCPUs (AMD EPYC, Intel Xeon).", "r²SCAN+rVV10 relaxation of a slab in our DFT code, by its own optimiser, 2 runs (125 to 240 atoms): 165 to 613 s each on 32 vCPUs (AMD EPYC, Intel Xeon).", "HSE06 band edges of Ca₄Al₆O₁₃, at listed points and over the zone, in our DFT code (23 atoms): 19 s on 16 vCPUs (AMD EPYC).", "HSE06 band edges of BaTiO₃, at listed points and over the zone, in our DFT code (5 atoms): 12 s on 16 vCPUs (Intel Xeon)."]}